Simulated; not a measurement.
{"material": "P2₁/m Nb₂Se₃(10-1) on P4mm BaTiO₃(110)", "family": "metals on semiconductors and insulators", "design": {"substrate": "BaTiO3", "film": "Nb2Se3", "fit": 1}, "method": "One abrupt interface between two stoichiometric slabs in vacuum, at 0 K, with the film strained to the substrate. Indices are on the axes of each space group's standard setting. Each crystal was relaxed beforehand in r²SCAN+rVV10 in VASP. The learned potential PET-MAD ranked its faces and endings, and with D3 chose the arrangement, and but for magnetic metals and some other magnets set the film's thinning and inner displacements and each slab's far face, which DFT holds as they are. r²SCAN+rVV10 in our DFT code (PAW, 480 eV, dipole correction) relaxed up to 6 Å on each side of the interface, and the same atoms of each slab alone, for up to three pairs of endings. The values are those of the pair with the highest work of separation less the cost of its two cuts, which is the potential's less what the bare slabs gain in DFT. Band edges are those of the unstrained bulk crystals in HSE06, plus any spin–orbit shift from r²SCAN in VASP, lined up by the atoms' potentials in each slab's middle, and followed to the interface along any field there.", "check_against_measurements": {"summary": "The barriers were compared with published measurements on 249 pairs, whatever face was measured and with a pair's two barriers related by its measured gap, and were 0.45 eV off for electrons and 0.53 for holes (root mean square), with the largest misses on wide gaps. Their differences between two substrates under one metal beat predicting none, though for electrons only narrowly without the gaps of over 5 eV, but those between two metals on one substrate didn't: they were 0.44 eV off against 0.38, though 70% of those measured at 0.2 eV or more had the right sign. The works were compared with those of 62 pairs, mostly from liquid drops on ceramics or glass and then raised by 28% (the median by which the solid metals' calculated surface energies exceed their liquids' measured surface tensions), and were 0.76 J/m² too high on average, most of all on nitrides, SiC and diamond, and their differences were worse than predicting none (1.04 against 0.54 J/m²). The dipole is unchecked. Where two metals' barriers were calculated to differ by 0.65 eV or more, the measured difference was typically a third of that, so a ranking of metals is the calculation's, and may not hold in real contacts. The 25 electron barriers that were calculated at 0.6 eV or less, with 1.5 eV or more for holes, were 0.5 eV too low on average. About a fifth of the library was added after this comparison: most of its magnets, ordered alloys and semimetals, every crystal of over 24 atoms, and those with Pr, Nd or a noble gas. Eleven electron barriers with those metals, seven of them Cr's, were then 0.77 eV off, or 0.43 without Cr on BN, which was 2.2 eV too low. Three more were stopped unfinished.", "properties": {"electron barrier": {"bar": "missed, with an error in a change of substrate of 0.63 eV, against a bar of 0.40 and 1.31 for predicting no change", "least_change_taken_as_resolved": "0.65 eV"}, "hole barrier": {"bar": "missed, with an error in a change of substrate of 0.80 eV, against a bar of 0.40 and 1.71 for predicting no change", "least_change_taken_as_resolved": "0.8 eV"}}, "failed": {"a barrier's change between two metals on one substrate": "an error of 0.44 eV, against a bar of 0.40 and 0.38 for predicting no change", "work of separation": "an error in a change of 1.04 J/m², against a bar of 0.45 and 0.54 for predicting no change"}}, "known_limit": "Against measurements of liquid metals on crystals with a gap, this method's works of separation did worse than predicting no change. They are those of ideal, clean faces, and can be many times the measured ones, above all on diamond, SiC and nitrides.", "warnings": ["Nothing tests how far the two crystals would react in time, or whether this interface could be grown. Other faces, endings or oxygen contents can give very different values."], "caution": "Some of these results are doubtful; see the notes after them.", "substrate": {"formula": "BaTiO3", "space_group": "P4mm", "lattice_lengths_A": [3.976, 3.976, 4.038], "face": "(110)", "cells_in_the_ending": 1, "outer_planes_before_relaxing": "O, BaTiO at 1.4 Å, O₂ at 2.8 Å (the cut goes through a plane of O₂, and leaves it partly filled, with O)", "on_the_relaxed_bare_face": "each element's outermost atom lies at a depth of 0.0 Å for O, 1.0 Å for Ba and 1.2 Å for Ti", "hse06_gap_eV": 3.28, "r2scan_rvv10_gap_without_spin_orbit_coupling_eV": 2.21, "spin_orbit_coupling_included": true, "bare_ionisation_energy_eV": 6.91, "bare_electron_affinity_eV": 3.62}, "film": {"formula": "Nb2Se3", "space_group": "P2_1/m", "lattice_lengths_A": [6.554, 3.453, 9.237], "face": "(10-1)", "cells_in_the_ending": 1, "outer_planes_before_relaxing": "Se₂, NbSe at 0.6 Å, Nb₂ at 1.8 Å, NbSe at 3.1 Å", "on_the_relaxed_bare_face": "each element's outermost atom lies at a depth of 0.0 Å for Se and 1.0 Å for Nb", "note": "The lattice lengths are the unstrained crystal's, and the bare levels the strained film's.", "bare_work_function_eV": 4.86}, "fit": "2 cells of Nb₂Se₃(10-1) on 3 of BaTiO₃(110), with [010] along [1-11], in 68.1 Å² and 145 atoms; the film is strained by +0.5% and −1.5% in the plane and +0.5% along its normal", "values": {"electron_barrier_eV": 0.56, "hole_barrier_eV": 2.72, "work_of_separation_J_per_m2": 0.69, "shortest_distance_across_A": 2.14, "interface_dipole_eV": 0.67}, "standard_errors": {}, "definitions": {"electron_barrier_eV": "The substrate's conduction edge less the Fermi level.", "hole_barrier_eV": "The Fermi level less the substrate's valence edge.", "work_of_separation_J_per_m2": "The energy to part the interface into two relaxed slabs, with the film still strained.", "shortest_distance_across_A": "The shortest distance between an atom of the substrate and one of the film.", "interface_dipole_eV": "How far joining raises the film's levels against the substrate's, from where a common vacuum level puts them."}, "search": ["the learned potential PET-MAD, with D3's dispersion, relaxed 32 placings, and has a work of separation of 0.80 J/m² for this one", "BaTiO₃ ends, before relaxing and in one cell of its face, in O, BaTiO at 1.4 Å, O₂ at 2.8 Å (the cut goes through a plane of O₂, and leaves it partly filled, with O)", "Nb₂Se₃ ends, before relaxing and in one cell of its face, in Se₂, NbSe at 0.6 Å, Nb₂ at 1.8 Å, NbSe at 3.1 Å"], "other_endings": [], "bonding": "shortest distance across 2.14 Å (Nb–O, the film's atom first); contacts within 1.17 times their covalent radii and 0.7 Å of both atoms' shortest: Nb–O 1.5 per nm² at 2.14 Å, Se–Ba 8.8 per nm² at 3.38–3.76 Å, Nb–Ba 1.5 per nm² at 4.00 Å", "structure": {"cell_A": [[4.038, 5.623, 0.0], [-8.076, 5.623, 0.0], [0.0, 0.0, 44.8]], "symbols": "O Ba Ti O O O Ba Ti O O O Ba Ti O O O Ba Ti O O O Ba Ti O O O Ba Ti O O O Ba Ti O O O Ba Ti O O O Ba Ti O O O Ba Ti O O O Ba Ti O O O Ba Ti O O O Ba Ti O O O Ba Ti O O O Ba Ti O O O Ba Ti O O O Ba Ti O O O Ba Ti O O O Ba Ti O O O Ba Ti O O O Ba Ti O O Se Se Se Nb Nb Nb Nb Se Se Se Se Se Se Nb Nb Nb Nb Se Se Se Se Se Se Nb Nb Nb Nb Se Se Se Se Se Se Nb Nb Nb Nb Se Se Se", "substrate_atoms": 105, "positions_from_the_learned_potential_A": [[-2.06, 7.02, 7.08], [-4.04, 5.62, 8.1], [-1.98, 8.22, 8.34], [-4.11, 2.93, 8.26], [-6.12, 4.35, 9.58], [-2.05, 7.08, 9.75], [-4.02, 8.41, 11.1], [-1.93, 5.54, 11.05], [-0.09, 5.61, 11.05], [-2.06, 7.03, 12.48], [-2.06, 9.84, 12.48], [-4.03, 5.62, 13.89], [-1.95, 8.43, 13.89], [-0.08, 8.43, 13.89], [-2.06, 9.84, 15.29], [-2.06, 7.03, 15.29], [-4.03, 8.43, 16.7], [-1.95, 5.62, 16.7], [-0.08, 5.62, 16.7], [-2.06, 7.03, 18.1], [-2.06, 9.84, 18.1], [-4.03, 5.62, 19.51], [-1.95, 8.43, 19.51], [-0.08, 8.43, 19.51], [-2.06, 9.86, 20.97], [-2.08, 7.07, 20.94], [-4.03, 8.46, 22.32], [-1.94, 5.56, 22.33], [-0.11, 5.66, 22.35], [-2.05, 7.09, 23.78], [-6.12, 4.32, 23.9], [-4.0, 5.65, 25.3], [-1.97, 8.38, 25.01], [-4.17, 2.93, 25.2], [-2.18, 7.29, 26.62], [-6.1, 7.02, 7.08], [-4.04, 11.24, 8.1], [-6.02, 8.22, 8.34], [-4.11, 8.55, 8.26], [1.96, 4.35, 9.58], [-6.09, 7.08, 9.75], [0.02, 2.79, 11.1], [-5.97, 5.54, 11.05], [-4.13, 5.61, 11.05], [-6.1, 7.03, 12.48], [1.97, 4.22, 12.48], [-8.06, 5.62, 13.89], [-5.99, 8.43, 13.89], [-4.12, 8.43, 13.89], [1.97, 4.22, 15.29], [-6.1, 7.03, 15.29], [0.01, 2.81, 16.7], [-5.99, 5.62, 16.7], [-4.12, 5.62, 16.7], [-6.1, 7.03, 18.1], [1.97, 4.22, 18.1], [-8.06, 5.62, 19.51], [-5.99, 8.43, 19.51], [-4.12, 8.43, 19.51], [1.98, 4.22, 20.95], [-6.09, 7.02, 20.9], [0.02, 2.82, 22.29], [-5.99, 5.64, 22.31], [-4.14, 5.65, 22.38], [-6.11, 7.13, 23.61], [1.94, 4.41, 23.8], [-4.08, 11.19, 25.33], [-6.05, 8.22, 25.1], [-4.15, 8.53, 25.13], [-6.09, 6.89, 26.21], [1.97, 7.02, 7.08], [-0.0, 5.62, 8.1], [-1.98, 2.59, 8.34], [-0.07, 2.93, 8.26], [-2.08, 4.35, 9.58], [-2.05, 1.46, 9.75], [0.02, 8.41, 11.1], [2.1, 5.54, 11.05], [3.95, 5.61, 11.05], [1.97, 7.03, 12.48], [-2.06, 4.22, 12.48], [0.01, 5.62, 13.89], [-1.95, 2.81, 13.89], [-0.08, 2.81, 13.89], [-2.06, 4.22, 15.29], [1.97, 7.03, 15.29], [-4.03, 2.81, 16.7], [2.09, 5.62, 16.7], [3.95, 5.62, 16.7], [1.97, 7.03, 18.1], [-2.06, 4.22, 18.1], [0.01, 5.62, 19.51], [-1.95, 2.81, 19.51], [-0.08, 2.81, 19.51], [-2.07, 4.25, 20.97], [-2.07, 1.45, 20.87], [-4.03, 2.82, 22.29], [2.1, 5.58, 22.36], [3.96, 5.64, 22.35], [-2.05, 1.54, 23.58], [-2.09, 4.37, 23.82], [-0.01, 5.64, 25.34], [-1.92, 2.65, 25.03], [-0.04, 2.92, 25.11], [1.99, 6.99, 26.17], [1.04, 4.68, 37.6], [-0.62, 7.91, 37.72], [-4.05, 8.19, 37.23], [3.55, 5.03, 36.76], [0.92, 6.88, 36.0], [-2.07, 6.82, 35.88], [-4.67, 8.64, 34.71], [2.88, 5.52, 34.41], [-0.5, 5.76, 34.2], [-2.05, 8.91, 34.04], [-4.73, 8.69, 31.83], [1.68, 6.3, 31.55], [-1.77, 6.55, 31.14], [-2.11, 9.11, 31.11], [3.14, 5.0, 30.01], [0.21, 5.1, 29.78], [-2.17, 7.19, 28.57], [-2.87, 9.61, 28.62], [1.79, 4.13, 27.98], [0.36, 7.33, 28.36], [-0.98, 1.87, 37.6], [-2.64, 5.1, 37.72], [-6.07, 5.37, 37.23], [1.54, 2.22, 36.76], [-1.1, 4.06, 36.0], [-4.09, 4.0, 35.88], [-6.69, 5.83, 34.71], [0.86, 2.71, 34.41], [-2.52, 2.95, 34.2], [-4.07, 6.1, 34.04], [-6.88, 5.95, 31.82], [-0.24, 3.49, 31.69], [-3.64, 3.65, 31.43], [-4.31, 6.06, 31.17], [1.45, 2.56, 30.01], [-1.68, 2.54, 29.88], [-4.4, 4.13, 29.06], [-4.76, 6.67, 28.71], [-0.14, 1.3, 28.41], [-1.87, 4.48, 28.07]], "relaxed_positions_A": [[-2.06, 7.02, 7.08], [-4.04, 5.62, 8.1], [-1.98, 8.22, 8.34], [-4.11, 2.93, 8.26], [-6.12, 4.35, 9.58], [-2.05, 7.08, 9.75], [-4.02, 8.41, 11.1], [-1.93, 5.54, 11.05], [-0.09, 5.61, 11.05], [-2.06, 7.03, 12.48], [-2.06, 9.84, 12.48], [-4.03, 5.62, 13.89], [-1.95, 8.43, 13.89], [-0.08, 8.43, 13.89], [-2.06, 9.84, 15.29], [-2.06, 7.03, 15.29], [-4.03, 8.43, 16.7], [-1.95, 5.62, 16.7], [-0.08, 5.62, 16.7], [-2.06, 7.03, 18.1], [-2.06, 9.84, 18.1], [-4.03, 5.62, 19.51], [-1.95, 8.43, 19.51], [-0.08, 8.43, 19.51], [-2.06, 9.86, 20.96], [-2.08, 7.08, 20.92], [-4.03, 8.46, 22.32], [-1.94, 5.57, 22.32], [-0.1, 5.67, 22.34], [-2.05, 7.09, 23.78], [-6.11, 4.36, 23.87], [-3.99, 5.69, 25.27], [-1.98, 8.35, 25.05], [-4.14, 2.96, 25.15], [-2.16, 7.33, 26.6], [-6.1, 7.02, 7.08], [-4.04, 11.24, 8.1], [-6.02, 8.22, 8.34], [-4.11, 8.55, 8.26], [1.96, 4.35, 9.58], [-6.09, 7.08, 9.75], [0.02, 2.79, 11.1], [-5.97, 5.54, 11.05], [-4.13, 5.61, 11.05], [-6.1, 7.03, 12.48], [1.97, 4.22, 12.48], [-8.06, 5.62, 13.89], [-5.99, 8.43, 13.89], [-4.12, 8.43, 13.89], [1.97, 4.22, 15.29], [-6.1, 7.03, 15.29], [0.01, 2.81, 16.7], [-5.99, 5.62, 16.7], [-4.12, 5.62, 16.7], [-6.1, 7.03, 18.1], [1.97, 4.22, 18.1], [-8.06, 5.62, 19.51], [-5.99, 8.43, 19.51], [-4.12, 8.43, 19.51], [1.98, 4.23, 20.94], [-6.1, 7.04, 20.88], [0.02, 2.83, 22.28], [-5.98, 5.61, 22.34], [-4.14, 5.66, 22.36], [-6.1, 7.14, 23.58], [1.94, 4.42, 23.8], [-4.07, 11.21, 25.37], [-6.05, 8.24, 25.05], [-4.15, 8.55, 25.08], [-6.08, 6.93, 26.18], [1.97, 7.02, 7.08], [-0.0, 5.62, 8.1], [-1.98, 2.59, 8.34], [-0.07, 2.93, 8.26], [-2.08, 4.35, 9.58], [-2.05, 1.46, 9.75], [0.02, 8.41, 11.1], [2.1, 5.54, 11.05], [3.95, 5.61, 11.05], [1.97, 7.03, 12.48], [-2.06, 4.22, 12.48], [0.01, 5.62, 13.89], [-1.95, 2.81, 13.89], [-0.08, 2.81, 13.89], [-2.06, 4.22, 15.29], [1.97, 7.03, 15.29], [-4.03, 2.81, 16.7], [2.09, 5.62, 16.7], [3.95, 5.62, 16.7], [1.97, 7.03, 18.1], [-2.06, 4.22, 18.1], [0.01, 5.62, 19.51], [-1.95, 2.81, 19.51], [-0.08, 2.81, 19.51], [-2.07, 4.26, 20.95], [-2.07, 1.46, 20.86], [-4.04, 2.83, 22.3], [2.11, 5.58, 22.35], [3.96, 5.65, 22.34], [-2.06, 1.55, 23.55], [-2.09, 4.38, 23.8], [-0.03, 5.64, 25.32], [-1.95, 2.65, 25.0], [-0.05, 2.93, 25.08], [1.99, 6.98, 26.14], [1.1, 4.84, 37.62], [-0.57, 8.07, 37.74], [-3.99, 8.35, 37.25], [3.61, 5.19, 36.78], [0.98, 7.04, 36.02], [-2.01, 6.98, 35.9], [-4.62, 8.81, 34.73], [2.94, 5.68, 34.43], [-0.45, 5.93, 34.22], [-1.99, 9.07, 34.06], [-4.7, 8.87, 31.83], [1.76, 6.39, 31.65], [-1.63, 6.67, 31.22], [-2.15, 9.16, 31.02], [3.24, 5.18, 29.99], [0.32, 5.39, 29.78], [-2.26, 7.25, 28.73], [-2.79, 9.73, 28.53], [1.82, 4.29, 28.03], [0.32, 7.55, 28.27], [-0.92, 2.03, 37.62], [-2.59, 5.26, 37.74], [-6.01, 5.53, 37.25], [1.59, 2.38, 36.78], [-1.04, 4.22, 36.02], [-4.03, 4.16, 35.9], [-6.64, 5.99, 34.73], [0.92, 2.87, 34.43], [-2.47, 3.11, 34.22], [-4.01, 6.26, 34.06], [-6.76, 6.08, 31.77], [-0.23, 3.63, 31.57], [-3.67, 3.86, 31.42], [-4.16, 6.34, 31.09], [1.54, 2.67, 30.02], [-1.82, 2.52, 29.89], [-4.32, 4.37, 29.04], [-4.79, 6.87, 28.65], [-0.15, 1.51, 28.37], [-1.79, 4.62, 28.13]], "largest_force_eV_per_A": 0.049}, "notes_on_the_results": {"warnings": ["BaTiO₃'s bare levels, and so the dipole, are those of its partly filled plane, and may be far from a real surface's. So may the line-up, where the crystals hardly bond."]}, "run_times": ["structure search with the learned potential PET-MAD and D3 (145 atoms): 386 s on 16 vCPUs (AMD EPYC).", "r²SCAN+rVV10 potentials and edges of a bulk crystal in our DFT code (5 atoms): 7 s on 16 vCPUs (Intel Xeon).", "HSE06 band edges of a bulk crystal in our DFT code (5 atoms): 14 s on 16 vCPUs (Intel Xeon).", "r²SCAN+rVV10 relaxation of a slab in our DFT code, 3 runs (40 to 145 atoms): 101 to 1,583 s each on 16 vCPUs (Intel Xeon).", "r²SCAN+rVV10 single point of a slab in our DFT code (145 atoms): 465 s on 60 vCPUs (Intel Xeon).", "r²SCAN+rVV10 single point of a slab in our DFT code, 2 runs (40 to 105 atoms): 74 to 159 s each on 16 vCPUs (Intel Xeon)."]}